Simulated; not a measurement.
{"formula": "Ca2Zr7O16", "space_group": "R-3", "property": "elastic stiffness", "method": {"name": "r²SCAN, from the stresses under strains of about 1% with the atoms relaxed, at 0 K", "program": "dft", "known_error": "In our tests of r²SCAN on semiconductors and insulators without moments, the bulk modulus was typically 6% from the measured one (167 crystals), and the shear modulus 4%, mostly too high (57)."}, "notes": ["The constants are the independent ones, in Voigt's notation, with x along a and y in the plane of a and b.", "The first three moduli are a polycrystal's, as Hill's means of Reuss's and Voigt's bounds, and they give the sound speeds and the Debye temperature. The hydrostatic bulk modulus is a single crystal's, in the limit of zero pressure. The minimum conductivity is Cahill's estimate of what vibrations alone would carry in the same solid fully disordered, at high temperature, and isn't the crystal's.", "An elastically stable crystal can still have unstable vibrations.", "The remaining notes are on the crystal's structure and ground state.", "The gap in r²SCAN is typically 20 to 30% too narrow, by our tests."], "structure": {"cell": {"a": 6.368, "c": 26.512}, "sites": [["Ca", "6c", 0, 0, 0.3332], ["Zr", "3a", 0, 0, 0], ["Zr", "18f", 0.001, 0.3734, 0.8862], ["O", "6c", 0, 0, 0.2387], ["O", "6c", 0, 0, 0.425], ["O", "18f", 0.0084, 0.2901, 0.9599], ["O", "18f", 0.0141, 0.2906, 0.1361]], "relaxed_in": "r²SCAN", "starting_structure": "a guess, made by putting other elements into another crystal's structure, and relaxing or resizing it with learned potentials"}, "values": {"bulk_modulus_GPa": 184, "shear_modulus_GPa": 92.4, "young_modulus_GPa": 237, "poisson_ratio": 0.29, "elastically_stable": true, "elastic_constants_GPa": {"C11": 306, "C12": 124, "C13": 124, "C33": 303, "C44": 99.8, "C14": 0.7, "C15": 21.5}, "density_g_per_cm3": 5.22, "hydrostatic_bulk_modulus_GPa": 184, "bulk_modulus_bounds_GPa": [184, 184], "shear_modulus_bounds_GPa": [90.3, 94.4], "universal_anisotropy_index": 0.22, "bulk_over_shear_modulus": 2.0, "young_moduli_along_x_y_z_GPa": [227, 227, 232], "linear_compressibilities_along_x_y_z_per_TPa": [1.79, 1.79, 1.84], "longitudinal_sound_speed_km_per_s": 7.68, "transverse_sound_speed_km_per_s": 4.21, "mean_sound_speed_km_per_s": 4.69, "debye_temperature_K": 603, "minimum_lattice_thermal_conductivity_W_per_m_K": 1.7}, "ground_state": {"method": "r²SCAN", "program": "dft", "energy_above_hull_meV_per_atom": 0, "magnetic_order": "none"}, "run_times": {"this_property": ["r²SCAN relaxation in a fixed cell for the elastic constants, 5 runs (25 atoms, 81 k-points): from 10 s (3 steps) to 1.9 min (6 steps) on 16 vCPUs (AMD EPYC), summing to 4.4 min."]}}